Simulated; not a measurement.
{"formula": "Y3SnS2", "space_group": "Immm", "property": "orbital make-up of the electronic states", "method": {"name": "r²SCAN, with Löwdin's projections of the states", "program": "our DFT code", "known_error": "In our tests on 61 crystals, our DFT code and VASP agreed within 0.05 eV on a centre and 1 point on a share nine times in ten, but another choice of orbitals often changes a share by 10 to 60% of itself, and typically moves a centre by 0.1 eV, or by 0.3 for an early metal's d and 0.7 for a metal's p."}, "notes": ["Our DFT code projects the states on free atoms' orbitals, made orthogonal by Löwdin's method, and our own script averages over energy, so counts and shares are approximate.", "A shell's centre is the mean energy of the middle 80% of its filled states, over all its element's atoms, and its marks are the means around their 10% and 90% points. Its count includes its share of the bonds, so a formally empty shell has one too.", "Energies are from the Fermi level, and states are counted down to −17 eV. A shell may have gaps between its marks, so its centre is a mean and needn't be a level. Weight in a distant band can pull a mark far out, and the centre too.", "Densities of states are of both spins, and are converged to about 5%, except beside narrow peaks and in dips. Those at the Fermi level are averaged over about 0.1 eV, so beside a steep edge they take in its tail.", "The rest of the states lies in shells that aren't named, such as most elements' outer s, or in no orbital, as between the atoms. Most metals' empty p shells aren't projected on, so their neighbours' counts and shares take in part of that weight.", "The d shell of Y is wide enough to take in part of the neighbours' states, so its weight in the filled states and at the Fermi level can be too high.", "These states are calculated without spin–orbit coupling, which would split Sn 5p."], "caution": "The crystal's structure or ground state is in some doubt; see the notes after the results.", "structure": {"cell": {"a": 4.086, "b": 5.825, "c": 12.251}, "sites": [["Y", "2a", 0, 0, 0], ["Y", "4i", 0, 0, 0.3231], ["Sn", "2d", 0.5, 0, 0.5], ["S", "4j", 0.5, 0, 0.1647]], "relaxed_in": "r²SCAN", "starting_structure": "a guess, made by putting other elements into another crystal's structure, and relaxing or resizing it with learned potentials"}, "values": {"filled_shells": {"Y 4d": {"electrons_per_atom": 2.0, "centre_eV": null, "lower_mark_eV": null, "upper_mark_eV": -0.6}, "Sn 5s": {"electrons_per_atom": 1.3, "centre_eV": -7.73, "lower_mark_eV": -8.2, "upper_mark_eV": -6.0}, "Sn 5p": {"electrons_per_atom": 3.2, "centre_eV": -2.01, "lower_mark_eV": -3.8, "upper_mark_eV": -1.0}, "S 3p": {"electrons_per_atom": 4.7, "centre_eV": -5.08, "lower_mark_eV": -5.8, "upper_mark_eV": -4.2}}, "states_at_the_fermi_level_per_eV_per_atom": 0.31, "mean_states_per_eV_per_atom_in_ranges_from_the_fermi_level": {"−1.5 to 0 eV": 0.24, "−0.3 to 0 eV": 0.28, "0 to 0.3 eV": 0.33, "0 to 1.5 eV": 0.51}, "shares_at_the_fermi_level_percent": {"Y 4d": 76, "Sn 5p": 12, "S 3p": 6, "the rest": 6}, "states_at_the_fermi_level_per_eV_per_atom_of_its_element": {"Y 4d": 0.48, "Sn 5s": 0.004, "Sn 5p": 0.22, "S 3p": 0.056}}, "ground_state": {"method": "r²SCAN", "program": "our DFT code", "energy_above_hull_meV_per_atom": 55, "magnetic_order": "none"}, "notes_on_the_results": {"notes": ["Part of Y 4d lies far down, among the s bands, which pull its lower mark down to −9.2 eV, and can pull its centre too, which comes out at −3.42 eV, so neither is given as a value.", "Within 1.5 eV of the Fermi level the density of states, per eV and atom and averaged over about 0.1 eV, is highest (0.77) at the upper end of that range. Within 1.5 eV of the Fermi level it is lowest (0.17) at −0.70 eV.", "The remaining notes are on the crystal's structure and ground state.", "Learned potentials relaxed some other structures of this formula and put them higher, and DFT didn't calculate them, so one may still be lower."]}, "run_times": {"this_property": ["Our DFT code, r²SCAN single point with density of states (6 atoms, 9×9×9 k-mesh, 17×17×17 k-mesh for the density of states): 23 s on 16 vCPUs (AMD EPYC)."]}}